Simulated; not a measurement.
{"property": "how strain changes a point defect's energies", "host": "polar Hf0.5Zr0.5O2 with its cations ordered", "formula": "HfZrO4", "defect": "W on a site of Hf", "symbol": "W_Hf", "method": "Plane-wave PAW DFT in our DFT code, in a supercell of 144 sites with one k-point away from Γ, Gaussian smearing of 0.01 eV and no symmetry, at 0 K and without vibrations, dispersion or spin–orbit coupling. Each charge starts from its own lowest site, structure and spin, which a search of many sites, rebonded shapes and random moves had found in r²SCAN and HSE06, without strain and with an older build. HSE06 relaxed the atoms to 0.005 eV/Å without strain, and to 0.01 at each strain of the series. DD-r²SCAN and r²SCAN each moved the atoms again, without strain. Each method has its own lattice and elastic constants, and its cutoff's middle is 510 eV in HSE06, 570 eV in DD-r²SCAN and 570 eV in r²SCAN. DD-r²SCAN is a dielectric-dependent global hybrid on r²SCAN, whose 20.5% of exact exchange is the inverse of r²SCAN's optical permittivity. Each relaxed cell was searched for lower electronic states, with an open shell's net spin held. A strained one starts from the unstrained structure and magnetic order, so another form may come lower under strain. Dipoles come from the stress less the perfect supercell's, averaged over the defect's own symmetry. Charged formation energies have Kumagai and Oba's correction, with r²SCAN's static permittivity and its slope in the strain. Their dipoles take the band edge's own slope, in place of the program's estimated offset.", "known_error": "Against measurements, and as a share of their mean size, HSE06 missed the volumes of 12 dopants in Si, Ge, GaAs and diamond by 20% on average, the pressure shifts of 16 levels in Si, Ge, GaAs and InP by 19%, and the traceless dipoles of 6 defects in Si and diamond by 26%, with every clear sign right. Most of those levels' shifts are largely the band's own. No other host was checked, and so no oxide or nitride.", "definitions": "Strain and stress are positive in tension. The conventional cell's a lies along x and its b in the plane of x and y, and tensors are listed as xx, yy, zz, yz, xz and xy. The elastic dipole is minus the formation energy's slope in the strain, with the atoms' chemical potentials fixed. The relaxation volume is that energy's slope in the pressure, where 1 Å³ is 6.24 meV/GPa. It's the crystal's change of volume at a fixed number of sites. An atom's listed neighbours are only its nearest, and may leave out bonds that are over about a tenth longer. A charged defect's values depend on where its electrons go, and have the Fermi level tied to the valence band's top unless they name the conduction band. Where a strain splits either edge, dipoles and slopes take its mean, while the series takes the highest valence state and the lowest conduction one. Under biaxial strain the crystal is a film on the named plane with a free face, and under uniaxial stress a bar along the named direction with free sides, both by linear elasticity. The values hold only for the printed form and its copies under the host's symmetry. Any form on an unlike site or along an unlike bond wasn't strained, though it can lie close in energy and have slopes of the other sign.", "notes": ["By the search it can also take the charge -6, -4, -3 and -1, at which it wasn't strained.", "All the methods share a supercell and k-point that needn't have the host's symmetry. Where an unpaired electron has nearly equal orbitals to choose from, that can pick one or turn the dipole.", "At a biaxial strain of +2% in HSE06, the charge +2 may have changed its form, as an atom moved 0.41 Å.", "At a biaxial strain of +2% in HSE06, the charge +1 may have changed its form, as an atom moved 0.33 Å."], "host_crystal": {"space_group": "Pc", "a_b_c_Å": {"HSE06": [5.256, 5.046, 5.072], "DD-r²SCAN": [5.242, 5.034, 5.059], "r²SCAN": [5.265, 5.051, 5.078]}, "β_in_HSE06_degrees": 90.2, "volume_per_atom_Å3": {"HSE06": 11.21, "DD-r²SCAN": 11.13, "r²SCAN": 11.25}, "bulk_modulus_GPa": {"HSE06": 215, "DD-r²SCAN": 227, "r²SCAN": 214}, "elastic_constants_in_HSE06_GPa": {"C11": 370, "C12": 141, "C13": 105, "C22": 415, "C23": 132, "C25": 3, "C33": 406, "C35": 3, "C44": 95, "C46": -2, "C55": 88, "C66": 130}, "band_gap_eV": {"HSE06": 5.63, "DD-r²SCAN": 6.36, "r²SCAN": 4.47}, "gap_under_pressure_meV_per_GPa": {"HSE06": 10.9, "DD-r²SCAN": 13.5, "r²SCAN": 13.0}, "dipole_to_add_per_unit_charge_for_the_conduction_band_in_HSE06_eV": [-0.3, 3.6, 4.3, 0.0, 0.6, 0.0]}, "states": [{"charge": 2, "net_spin_μB": 0, "structure_in_HSE06": {"point_group_within_0.1_Å": "1", "in_words": "One W has 5 O at 1.81 to 2.01 Å and 2 O at 2.17 to 2.18 Å, and lies on a site of Hf, which in the perfect crystal has 7 neighbours at a mean 2.15 Å.", "nearest_atoms_Å": ["W 0.00 0.00 0.00", "O -0.82 1.49 -0.62", "O 0.90 -1.24 -1.19", "O -1.25 -0.92 1.19", "O 0.45 0.96 1.66", "O 1.67 0.94 -0.60", "O -1.55 -0.91 -1.21", "O 1.24 -1.30 1.23"]}, "Bader_charges_and_volumes_in_HSE06": "W +3.24 e and 8.5 Å³; the perfect host's Hf +2.78 e and 9.7 Å³; the perfect host's O -1.38 e and 11.9 Å³; the perfect host's Zr +2.74 e and 9.8 Å³", "elastic_dipole_eV": {"HSE06": [0.6, -9.8, -7.4, 0.8, -0.1, -2.5], "DD-r²SCAN": [-0.6, -10.6, -8.2, 0.9, -0.1, -2.4], "r²SCAN": [0.3, -9.2, -7.3, 0.8, 0.0, -2.3]}, "relaxation_volume_Å3": {"HSE06": -3.8, "DD-r²SCAN": -4.4, "r²SCAN": -3.8}, "relaxation_volume_with_the_Fermi_level_at_the_conduction_band_Å3": {"HSE06": -0.3, "DD-r²SCAN": 0.0, "r²SCAN": 0.3}, "slopes_of_the_formation_energy": {"meV_per_%_of_biaxial_strain": {"(0 0 1)": {"HSE06": 49, "DD-r²SCAN": 62, "r²SCAN": 46}}, "meV_per_%_of_strain_under_uniaxial_stress": {"[1 0 0]": {"HSE06": -47, "DD-r²SCAN": -41, "r²SCAN": -43}}}}, {"charge": 1, "net_spin_μB": 1, "structure_in_HSE06": {"point_group_within_0.04_Å": "1", "in_words": "One W has 7 O at 1.93 to 2.20 Å, and lies on a site of Hf, which in the perfect crystal has 7 neighbours at a mean 2.15 Å. The largest moments, in μB, are 0.76 on W.", "nearest_atoms_Å": ["W 0.00 0.00 0.00", "O -0.90 -1.55 -0.71", "O 0.43 -0.93 1.68", "O 0.94 1.27 -1.23", "O 1.64 -0.97 -0.68", "O -1.35 0.94 1.24", "O -1.56 0.94 -1.22", "O 1.20 1.36 1.23"]}, "Bader_charges_and_volumes_in_HSE06": "W +2.90 e and 9.6 Å³", "elastic_dipole_eV": {"HSE06": [-3.7, -8.4, -6.7, 0.1, -0.3, 1.3], "DD-r²SCAN": [-4.0, -8.6, -6.8, 0.1, -0.4, 1.2], "r²SCAN": [-3.3, -7.6, -6.2, 0.2, -0.3, 1.2]}, "relaxation_volume_Å3": {"HSE06": -4.5, "DD-r²SCAN": -4.5, "r²SCAN": -4.1}, "relaxation_volume_with_the_Fermi_level_at_the_conduction_band_Å3": {"HSE06": -2.8, "DD-r²SCAN": -2.3, "r²SCAN": -2.1}, "slopes_of_the_formation_energy": {"meV_per_%_of_biaxial_strain": {"(0 0 1)": {"HSE06": 82, "DD-r²SCAN": 85, "r²SCAN": 71}}, "meV_per_%_of_strain_under_uniaxial_stress": {"[1 0 0]": {"HSE06": 2, "DD-r²SCAN": 2, "r²SCAN": -1}}}}, {"charge": 0, "net_spin_μB": 2, "structure_in_HSE06": {"point_group_within_0.04_Å": "1", "in_words": "One W has 7 O at 2.03 to 2.25 Å, and lies on a site of Hf, which in the perfect crystal has 7 neighbours at a mean 2.15 Å. The largest moments, in μB, are 1.53 on W.", "nearest_atoms_Å": ["W 0.00 0.00 0.00", "O 0.48 -1.03 1.68", "O -0.93 -1.66 -0.73", "O -1.42 0.93 1.22", "O 1.00 1.32 -1.26", "O 1.66 -1.05 -0.78", "O 1.18 1.33 1.23", "O -1.58 0.95 -1.28"]}, "Bader_charges_and_volumes_in_HSE06": "W +2.51 e and 11.0 Å³", "elastic_dipole_eV": {"HSE06": [-3.7, -3.4, -3.5, -0.3, -0.6, -0.2], "DD-r²SCAN": [-3.6, -3.0, -3.1, -0.2, -0.6, -0.2], "r²SCAN": [-3.3, -2.9, -3.0, -0.2, -0.6, -0.2]}, "relaxation_volume_Å3": {"HSE06": -2.6, "DD-r²SCAN": -2.3, "r²SCAN": -2.3}, "slopes_of_the_formation_energy": {"meV_per_%_of_biaxial_strain": {"(0 0 1)": {"HSE06": 51, "DD-r²SCAN": 47, "r²SCAN": 44}}, "meV_per_%_of_strain_under_uniaxial_stress": {"[1 0 0]": {"HSE06": 22, "DD-r²SCAN": 21, "r²SCAN": 20}}}}], "levels": [{"transition": "(+2/+1)", "above_the_valence_band_eV": {"HSE06": 3.07, "DD-r²SCAN": 3.34, "r²SCAN": 2.46}, "growth_of_its_distance_from_the_valence_band_meV_per_GPa": {"HSE06": -5, "DD-r²SCAN": -1, "r²SCAN": -2}, "growth_of_its_distance_from_the_conduction_band_meV_per_GPa": {"HSE06": 16, "DD-r²SCAN": 14, "r²SCAN": 15}}, {"transition": "(+1/0)", "above_the_valence_band_eV": {"HSE06": 3.46, "DD-r²SCAN": 3.72, "r²SCAN": 2.77}, "growth_of_its_distance_from_the_valence_band_meV_per_GPa": {"HSE06": 12, "DD-r²SCAN": 14, "r²SCAN": 12}, "growth_of_its_distance_from_the_conduction_band_meV_per_GPa": {"HSE06": -1, "DD-r²SCAN": 0, "r²SCAN": 1}}], "agreement_of_the_methods": "Each of the defect's volumes and slopes has 3 methods. Of the 12 that aren't close to zero, they agree on every sign, and their range is a median 13% of the largest size. They agree on the order of the charges' volumes. With r²SCAN in VASP at 600 eV, on the same lattice, elastic constants and k-points, the relaxation volume of the charge 0 is -2.2 Å³ against -2.3, which differs by 1% of the host's volume per atom. Its dipole's components change by up to 0.1 eV and its principal values by 0.1, of at most 3.9.", "series_in_HSE06": {"hydrostatic_pressure": {"volume_change_%": [-1.5, 0.0, 1.5], "pressure_GPa": [3.38, 0.0, -3.06], "band_gap_eV": [5.668, 5.627, 5.598], "charge_+2": {"change_in_formation_energy_meV": [-86, 0, 55], "the_same_at_the_conduction_band_meV": [-3, 0, -2], "mean_distance_from_W_to_its_5_nearest_O_Å": [1.938, 1.936, 1.931]}, "charge_+1": {"change_in_formation_energy_meV": [-96, 0, 83], "the_same_at_the_conduction_band_meV": [-54, 0, 55], "mean_distance_from_W_to_its_5_nearest_O_Å": [1.996, 1.997, 1.997]}, "charge_0": {"change_in_formation_energy_meV": [-52, 0, 53], "mean_distance_from_W_to_its_7_nearest_O_Å": [2.099, 2.11, 2.12]}, "(+2/+1)_above_the_valence_band_eV": [3.055, 3.065, 3.093], "(+1/0)_above_the_valence_band_eV": [3.501, 3.457, 3.427]}, "biaxial_strain_on_(0 0 1)": {"strain_%": [-2.0, -1.0, 0.0, 1.0, 2.0], "stress_GPa": [-10.21, -4.89, 0.0, 4.36, 8.01], "volume_change_per_unit_strain": 1.42, "band_gap_eV": [5.648, 5.638, 5.627, 5.625, 5.643], "rise_of_the_valence_top_beyond_its_mean_slope_meV": [0, -1, 0, -4, -19], "charge_+2": {"change_in_formation_energy_meV": [-140, -62, 0, 19, -97], "the_same_at_the_conduction_band_meV": [-97, -39, 0, 16, -64], "mean_distance_from_W_to_its_5_nearest_O_Å": [1.941, 1.94, 1.936, 1.929, 1.896]}, "charge_+1": {"change_in_formation_energy_meV": [-184, -89, 0, 70, 50], "the_same_at_the_conduction_band_meV": [-162, -78, 0, 68, 67], "mean_distance_from_W_to_its_5_nearest_O_Å": [1.995, 1.997, 1.997, 1.995, 1.969]}, "charge_0": {"change_in_formation_energy_meV": [-108, -52, 0, 49, 95], "mean_distance_from_W_to_its_7_nearest_O_Å": [2.09, 2.099, 2.11, 2.12, 2.132]}, "(+2/+1)_above_the_valence_band_eV": [3.021, 3.038, 3.065, 3.115, 3.212], "(+1/0)_above_the_valence_band_eV": [3.533, 3.494, 3.457, 3.437, 3.502]}, "uniaxial_stress_along_[1 0 0]": {"strain_%": [-1.0, 0.0, 1.0], "stress_GPa": [-3.24, 0.0, 2.98], "volume_change_per_unit_strain": 0.55, "band_gap_eV": [5.607, 5.627, 5.648], "charge_+2": {"change_in_formation_energy_meV": [42, 0, -55], "the_same_at_the_conduction_band_meV": [3, 0, -12], "mean_distance_from_W_to_its_5_nearest_O_Å": [1.94, 1.936, 1.931]}, "charge_+1": {"change_in_formation_energy_meV": [-4, 0, -1], "the_same_at_the_conduction_band_meV": [-23, 0, 20], "mean_distance_from_W_to_its_5_nearest_O_Å": [1.999, 1.997, 1.995]}, "charge_0": {"change_in_formation_energy_meV": [-24, 0, 20], "mean_distance_from_W_to_its_7_nearest_O_Å": [2.105, 2.11, 2.114]}, "(+2/+1)_above_the_valence_band_eV": [3.019, 3.065, 3.119], "(+1/0)_above_the_valence_band_eV": [3.437, 3.457, 3.479]}}, "run_times": ["HSE06 relaxation and search for lower states of the perfect supercell, in our DFT code (144 atoms): 38 s on one H100.", "HSE06 relaxation and search for lower states, in our DFT code, 3 runs (144 atoms): 34 to 51 s each on one H200.", "HSE06 relaxations and searches for lower states under strain of the perfect supercell, in our DFT code, 2 runs (144 atoms): 71 to 140 s each on one H200.", "HSE06 relaxations and searches for lower states under strain of the perfect supercell, in our DFT code (144 atoms): 72 s on one H100.", "HSE06 relaxations and searches for lower states under strain, in our DFT code, 3 runs (144 atoms): 225 to 351 s each on one H200.", "DD-r²SCAN relaxation and search for lower states of the perfect supercell, in our DFT code (144 atoms): 51 s on one H100.", "DD-r²SCAN relaxation and search for lower states, in our DFT code, 3 runs (144 atoms): 52 to 71 s each on one H200.", "r²SCAN relaxation and search for lower states of the perfect supercell, in our DFT code (144 atoms): 185 s on 8 vCPUs (AMD EPYC).", "r²SCAN relaxation and search for lower states, in our DFT code, 3 runs (144 atoms): 289 to 515 s each on 8 vCPUs (AMD EPYC)."]}